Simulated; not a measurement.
{"series": "Ordered monolayers: R–SO₃H → RSO₃* + H*; bare AlN(10-10); 2.59 molecules per nm²", "what_changes": "the tail", "about": "These values are gathered from the members' own records, and the series may have further members that aren't given here. A pair of members is compared in the methods that have both. The methods disagree on it if two put it in opposite orders, each by more than any stated margin, and it's otherwise too close to tell if one is within that margin. Signs are counted likewise. A percentage is null where the mean size is within the margin. Agreement between methods doesn't show that they're right.", "quantities": [{"quantity": "the energy of the equation, per molecule, in eV", "methods_and_checks": ["Plane-wave PAW DFT in VASP 6.6.1, at 0 K with no vibrations. rev-vdW-DF2 relaxed the structures, and r²SCAN+rVV10, optB88-vdW and BEEF-vdW are single points on those. These calculations missed our marks against measured monolayers, as their changes of work function are off by 69 to 87%, mostly too negative, and their energies are unchecked. A second, harder search of 55 random layers found a packing over 0.1 eV lower for 3 of them, by up to 0.3 eV (16%). It moved their changes of work function, which depend strongly on the packing, by about 0.14 eV (12%) on average, and by up to 1.6 eV."], "members": [{"member": "R = butyl", "rev-vdW-DF2": -5.18, "r²SCAN+rVV10": -5.53, "optB88-vdW": -5.45, "BEEF-vdW": -4.89}, {"member": "R = phenyl", "rev-vdW-DF2": -5.11, "r²SCAN+rVV10": -5.47, "optB88-vdW": -5.39, "BEEF-vdW": -4.82}, {"member": "R = octyl", "rev-vdW-DF2": -5.46, "r²SCAN+rVV10": -5.79, "optB88-vdW": -5.87, "BEEF-vdW": -5.17}, {"member": "R = 1H,1H,2H,2H-perfluorodecyl", "rev-vdW-DF2": -5.54, "r²SCAN+rVV10": -6.03, "optB88-vdW": -6.17, "BEEF-vdW": -5.44}, {"member": "R = dodecyl", "rev-vdW-DF2": -5.77, "r²SCAN+rVV10": -6.09, "optB88-vdW": -6.3, "BEEF-vdW": -5.44}, {"member": "R = octadecyl", "rev-vdW-DF2": -6.27, "r²SCAN+rVV10": -6.58, "optB88-vdW": -7.01, "BEEF-vdW": -5.89}], "agreement": {"margin": 0.1, "all methods": {"on_each_member's_sign": {"agree": 6, "disagree": 0}, "on_each_pair's_order": {"agree": 12, "disagree": 0, "too_close_to_tell": 3}}, "r²SCAN+rVV10 against rev-vdW-DF2": {"on_each_member's_sign": {"agree": 6, "disagree": 0}, "on_each_pair's_order": {"agree": 12, "disagree": 0, "too_close_to_tell": 3}, "mean_difference": -0.36, "mean_absolute_difference_as_percent_of_the_mean_size": 6.5, "mean_absolute_difference_in_changes_between_members_as_percent_of_their_mean_size": 13.6}, "optB88-vdW against rev-vdW-DF2": {"on_each_member's_sign": {"agree": 6, "disagree": 0}, "on_each_pair's_order": {"agree": 13, "disagree": 0, "too_close_to_tell": 2}, "mean_difference": -0.477, "mean_absolute_difference_as_percent_of_the_mean_size": 8.6, "mean_absolute_difference_in_changes_between_members_as_percent_of_their_mean_size": 46.0}, "BEEF-vdW against rev-vdW-DF2": {"on_each_member's_sign": {"agree": 6, "disagree": 0}, "on_each_pair's_order": {"agree": 12, "disagree": 0, "too_close_to_tell": 3}, "mean_difference": 0.28, "mean_absolute_difference_as_percent_of_the_mean_size": 5.0, "mean_absolute_difference_in_changes_between_members_as_percent_of_their_mean_size": 19.9}}}, {"quantity": "the change of work function, in eV", "methods_and_checks": ["Plane-wave PAW DFT in VASP 6.6.1, at 0 K with no vibrations. rev-vdW-DF2 relaxed the structures, and r²SCAN+rVV10, optB88-vdW and BEEF-vdW are single points on those. These calculations missed our marks against measured monolayers, as their changes of work function are off by 69 to 87%, mostly too negative, and their energies are unchecked. A second, harder search of 55 random layers found a packing over 0.1 eV lower for 3 of them, by up to 0.3 eV (16%). It moved their changes of work function, which depend strongly on the packing, by about 0.14 eV (12%) on average, and by up to 1.6 eV."], "members": [{"member": "R = butyl", "rev-vdW-DF2": -0.37, "r²SCAN+rVV10": -0.34, "optB88-vdW": -0.37, "BEEF-vdW": -0.29}, {"member": "R = phenyl", "rev-vdW-DF2": -0.96, "r²SCAN+rVV10": -0.93, "optB88-vdW": -0.96, "BEEF-vdW": -0.88}, {"member": "R = octyl", "rev-vdW-DF2": -0.33, "r²SCAN+rVV10": -0.29, "optB88-vdW": -0.33, "BEEF-vdW": -0.25}, {"member": "R = 1H,1H,2H,2H-perfluorodecyl", "rev-vdW-DF2": 0.23, "r²SCAN+rVV10": 0.28, "optB88-vdW": 0.23, "BEEF-vdW": 0.32}, {"member": "R = dodecyl", "rev-vdW-DF2": -0.31, "r²SCAN+rVV10": -0.28, "optB88-vdW": -0.31, "BEEF-vdW": -0.24}, {"member": "R = octadecyl", "rev-vdW-DF2": -0.31, "r²SCAN+rVV10": -0.27, "optB88-vdW": -0.31, "BEEF-vdW": -0.23}], "agreement": {"margin": 0.3, "all methods": {"on_each_member's_sign": {"agree": 1, "disagree": 0, "too_close_to_tell": 5}, "on_each_pair's_order": {"agree": 9, "disagree": 0, "too_close_to_tell": 6}}, "r²SCAN+rVV10 against rev-vdW-DF2": {"on_each_member's_sign": {"agree": 2, "disagree": 0, "too_close_to_tell": 4}, "on_each_pair's_order": {"agree": 9, "disagree": 0, "too_close_to_tell": 6}, "mean_difference": 0.0367, "mean_absolute_difference_as_percent_of_the_mean_size": 8.8, "mean_absolute_difference_in_changes_between_members_as_percent_of_their_mean_size": 2.3}, "optB88-vdW against rev-vdW-DF2": {"on_each_member's_sign": {"agree": 5, "disagree": 0, "too_close_to_tell": 1}, "on_each_pair's_order": {"agree": 9, "disagree": 0, "too_close_to_tell": 6}, "mean_difference": 0.0, "mean_absolute_difference_as_percent_of_the_mean_size": 0.0, "mean_absolute_difference_in_changes_between_members_as_percent_of_their_mean_size": 0.0}, "BEEF-vdW against rev-vdW-DF2": {"on_each_member's_sign": {"agree": 1, "disagree": 0, "too_close_to_tell": 5}, "on_each_pair's_order": {"agree": 9, "disagree": 0, "too_close_to_tell": 6}, "mean_difference": 0.08, "mean_absolute_difference_as_percent_of_the_mean_size": 19.1, "mean_absolute_difference_in_changes_between_members_as_percent_of_their_mean_size": 1.6}}}]}